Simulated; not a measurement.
{"property": "nucleation of a metal on a surface: a small cluster, flat against heaped", "metal": "Mo", "atoms": 2, "substrate": "Cu(111)", "series": ["Mo clusters on Cu(111), by the number of atoms", "Clusters of 2 atoms on Cu(111), by the metal", "Clusters of 2 Mo atoms, by the substrate"], "slab": "The slab was cut from the bulk crystal, and its lowest 32 atoms are held. Its cell has 64 atoms.", "method": "Plane-wave PAW DFT, with a dipole correction, a 3×3 k-mesh and 0.15 eV of Gaussian smearing, from which the energies are extrapolated to none. r²SCAN+rVV10 (cutoff 450 eV) chose the structures. RPBE (420 eV) and PBEsol (420 eV) relaxed those again wherever they give a value, with no wider search. Each of these has its own lattice constant. In the DFT code each final energy had a search for lower electronic states with collinear spins, which doesn't try every magnetic order. There is no spin–orbit, zero-point or thermal term, and no vibrations were calculated. The free atom is in each method's lowest state, which needn't be the real atom's.", "search": "The learned potentials PET-MAD-S v1.6.0 and PET-OMat-S v1.0.0 (with D3) relaxed 200 random, grown and altered starts, and any that split or came within 4.3 Å of its periodic image was dropped. r²SCAN+rVV10 at 450 eV on a 2×2 k-mesh shifted off Γ began to relax 4 of their low structures, and went on with 1, of which 1 had the full settings. A potential also chose some of the relaxations' steps, but every structure here ends on DFT's own forces (at most 0.06 eV/Å, or 0.08 in the other relaxed methods).", "definitions": "A cluster is heaped if an atom sits on top of others, or stands over 1.2 Å above one and clearly further from the slab, so an upright one counts. Any other is called flat, and can be tilted, puckered or even three-dimensional. Either may be a saddle. One under which a bond of the slab has parted counts apart, as reacted. Reactions, alloying and defects weren't searched for. But for their difference, the energies are of the lower of flat and heaped, and a positive binding is a gain.", "known_errors": "This method missed our own marks against measurements. In r²SCAN+rVV10, dimers' binding on metals had a median error of 47% (0.09 eV; always guessing the measured median gives 34%), too strong in 6 of 14, with the right sign in 10 of 11 changes over 0.1 eV. Lone atoms' binding, nearly all on metals, had a median error of 26% (0.53 eV; always guessing the measured median gives 15%), too strong in 21 of 26, with the right sign in 48 of 62 changes over 0.1 eV. Whether the flat cluster of six is the lower gave the observed wetting in 50 of 59 pairs, and wrongly said 'wets' in 9 and 'does not wet' in 0, while guessing that metals alone are wetted gets 50. No nitride, silica or passivated face was among these. A search of twice the effort from another seed, on 25 random pairs of this sort, ended over 0.1 eV lower for 8 of 129 structures and as much higher for 1 (by at most 1.2 eV, or 11% of that one's binding against free atoms). It found 6 forms that the first hadn't, and missed 3. With a denser mesh (and a metal one layer thicker) or a wider sheet, the binding per atom of 12 clusters of four against free atoms moved by at most 0.09 eV (2%). Heaped less flat moved by at most 0.11 eV (10% of its mean size), but for one case whose new search missed the lowest heap, by 2.0 eV.", "energies_eV": {"binding per atom, against lone adatoms": {"r²SCAN+rVV10": 1.01, "RPBE": 1.34, "PBEsol": 1.72}, "binding of the last atom, against a lone adatom": {"r²SCAN+rVV10": 2.02, "RPBE": 2.68, "PBEsol": 3.44}, "energy per atom over the bulk metal": {"r²SCAN+rVV10": 2.44, "RPBE": 2.28, "PBEsol": 2.53}, "binding per atom, against free atoms": {"r²SCAN+rVV10": 3.55, "RPBE": 3.37, "PBEsol": 4.59}}, "agreement_on_the_sign": {"binding per atom, against lone adatoms": "all 3 methods agree"}, "forms_not_found": {"heaped": "The potentials' search gave no heaped structure, so DFT tried none."}, "structures_in_r²SCAN+rVV10": {"surface_cell_ang": [[10.07, 0.0], [5.04, 8.72]], "flat": {"shape": "a line", "raised_atoms": 0, "distances_between_neighbours_ang": [2.04], "each_atom's_nearest_in_the_slab_ang": ["Cu 2.53, Cu 2.63, Cu 2.68", "Cu 2.53, Cu 2.63, Cu 2.68"], "heights_over_the_clean_slab's_highest_atom_but_H_ang": [2.11, 2.11], "largest_move_of_a_slab_atom_but_H_ang": 0.14, "bader_charge_e": 0.58, "atoms'_Hirshfeld_moments_muB": [-1.5, 1.5], "moment_of_the_cell_muB": 0.0, "work_function_eV": 3.79, "binding_within_the_cluster_lifted_off_and_frozen_eV": 2.58, "binding_of_that_frozen_cluster_to_the_slab_eV": 4.52, "distance_to_its_periodic_image_ang": 8.4, "atoms_from_its_middle_ang": ["Mo 0.88 0.51 0.00", "Mo -0.88 -0.51 0.00"], "nearest_slab_atoms_ang": ["Cu -2.02 -1.03 -2.20", "Cu 1.91 1.24 -2.19", "Cu 0.60 -1.03 -2.11", "Cu -0.69 1.20 -2.06", "Cu -0.69 -3.15 -2.06", "Cu 3.09 -0.97 -2.07"]}}, "lone_adatom": {"binding_against_the_free_atom_eV": {"r²SCAN+rVV10": 2.54, "RPBE": 2.03, "PBEsol": 2.87}, "in_r²SCAN+rVV10": {"each_atom's_nearest_in_the_slab_ang": ["Cu 2.58, Cu 2.58, Cu 2.61"], "heights_over_the_clean_slab's_highest_atom_but_H_ang": [2.09], "largest_move_of_a_slab_atom_but_H_ang": 0.06, "bader_charge_e": 0.4, "atoms'_Hirshfeld_moments_muB": [4.3], "moment_of_the_cell_muB": 5.0, "work_function_eV": 4.07}}, "free_atom's_unpaired_electrons": {"r²SCAN+rVV10": 6.0, "RPBE": 6.0, "PBEsol": 6.0}, "bulk_metal_cohesive_energy_eV": {"r²SCAN+rVV10": 5.99, "RPBE": 5.65, "PBEsol": 7.12}, "clean_slab_in_r²SCAN+rVV10": {"work_function_eV": 4.93}, "run_times": ["search for a cluster's structures on the learned potential PET-MAD-S v1.6.0, 2 runs (65 to 66 atoms): 119 to 346 s each on 8 vCPUs (AMD EPYC, Intel Xeon).", "search for a cluster's structures on the learned potential PET-OMat-S v1.0.0, 2 runs (65 to 66 atoms): 73 to 215 s each on 8 vCPUs (AMD EPYC).", "r²SCAN+rVV10 points of a first look at a cluster (first steps chosen on PET-MAD-S v1.6.0, corrected to them), in the DFT code, 5 runs (65 to 66 atoms): 137 to 237 s each on 8 vCPUs (AMD EPYC).", "r²SCAN+rVV10 points of a first look at a cluster (first steps chosen on PET-OMat-S v1.0.0, corrected to them), in the DFT code, 5 runs (65 to 66 atoms): 124 to 193 s each on 8 vCPUs (AMD EPYC).", "r²SCAN+rVV10 points that relax a cluster (first steps chosen on PET-MAD-S v1.6.0, corrected to them), in the DFT code, 2 runs (65 to 66 atoms): 128 to 142 s each on 8 vCPUs (AMD EPYC).", "r²SCAN+rVV10 points that relax a cluster, with the search for lower states (first steps chosen on PET-MAD-S v1.6.0, corrected to them), in the DFT code (66 atoms): 391 s on 16 vCPUs (AMD EPYC).", "RPBE points that relax a cluster, with the search for lower states (first steps chosen on PET-MAD-S v1.6.0, corrected to them), in the DFT code (66 atoms): 579 s on 16 vCPUs (AMD EPYC).", "PBEsol points that relax a cluster, with the search for lower states (first steps chosen on PET-MAD-S v1.6.0, corrected to them), in the DFT code (66 atoms): 471 s on 16 vCPUs (AMD EPYC).", "r²SCAN+rVV10 single points of a cluster lifted off its slab, with the search for lower states, in the DFT code (2 atoms): 46 s on 8 vCPUs (AMD EPYC).", "r²SCAN+rVV10 relaxation of a bulk metal in the DFT code, 2 runs (1 atoms): 8 to 9 s each on 8 vCPUs (AMD EPYC).", "r²SCAN+rVV10 relaxation of a clean slab (64 atoms): 299 s on 16 vCPUs (AMD EPYC).", "test of whether clusters break a slab's bonds, on the learned potential PET-MAD-S v1.6.0 (68 atoms): 131 s on 4 vCPUs (AMD EPYC).", "test of whether clusters break a slab's bonds, on the learned potential PET-OMat-S v1.0.0 (68 atoms): 102 s on 4 vCPUs (AMD EPYC).", "r²SCAN+rVV10 points that relax a cluster, with the search for lower states (first steps chosen on PET-OMat-S v1.0.0, corrected to them), in the DFT code, 2 runs (65 atoms): 271 to 281 s each on 16 vCPUs (AMD EPYC).", "RPBE relaxation of a bulk metal in the DFT code, 2 runs (1 atoms): 6 to 7 s each on 8 vCPUs (AMD EPYC).", "RPBE relaxation of a clean slab, 2 runs (64 atoms): 15 to 170 s each on 16 vCPUs (AMD EPYC).", "RPBE points that relax a cluster, with the search for lower states (first steps chosen on PET-OMat-S v1.0.0, corrected to them), in the DFT code (65 atoms): 168 s on 16 vCPUs (AMD EPYC).", "PBEsol relaxation of a bulk metal in the DFT code, 2 runs (1 atoms): 7 s each on 8 vCPUs (AMD EPYC).", "PBEsol relaxation of a clean slab, 2 runs (64 atoms): 14 to 159 s each on 16 vCPUs (AMD EPYC).", "PBEsol points that relax a cluster, with the search for lower states (first steps chosen on PET-OMat-S v1.0.0, corrected to them), in the DFT code (65 atoms): 150 s on 16 vCPUs (AMD EPYC).", "r²SCAN+rVV10 single point of a clean slab, with the search for lower states, in the DFT code (64 atoms): 285 s on 16 vCPUs (AMD EPYC).", "r²SCAN+rVV10 states of a free atom in the DFT code (1 atoms): 25 s on 8 vCPUs (AMD EPYC).", "RPBE single point of a clean slab, with the search for lower states, in the DFT code (64 atoms): 152 s on 16 vCPUs (AMD EPYC).", "RPBE states of a free atom in the DFT code (1 atoms): 9 s on 8 vCPUs (AMD EPYC).", "PBEsol single point of a clean slab, with the search for lower states, in the DFT code (64 atoms): 147 s on 16 vCPUs (AMD EPYC).", "PBEsol states of a free atom in the DFT code (1 atoms): 10 s on 8 vCPUs (AMD EPYC)."]}